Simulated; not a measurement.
{"material": "P4/mmm FePd(101) on C2/c Ta₂O₅(100)", "family": "metals on semiconductors and insulators", "design": {"substrate": "Ta2O5", "film": "FePd", "fit": 1}, "method": "One abrupt interface between two stoichiometric slabs in vacuum, at 0 K, with the film strained to the substrate. Indices are on the axes of each space group's standard setting. Each crystal was relaxed beforehand in r²SCAN+rVV10 in VASP. The learned potential PET-MAD ranked its faces and endings, and with D3 chose the arrangement, and but for magnetic metals and some other magnets set the film's thinning and inner displacements and each slab's far face, which DFT holds as they are. r²SCAN+rVV10 in our DFT code (PAW, 480 eV, dipole correction) relaxed up to 6 Å on each side of the interface, and the same atoms of each slab alone, for up to three pairs of endings. The values are those of the pair with the highest work of separation less the cost of its two cuts, which is the potential's less what the bare slabs gain in DFT. Band edges are those of the unstrained bulk crystals in HSE06, plus any spin–orbit shift from r²SCAN in VASP, lined up by the atoms' potentials in each slab's middle, and followed to the interface along any field there.", "check_against_measurements": {"summary": "The barriers were compared with published measurements on 249 pairs, whatever face was measured and with a pair's two barriers related by its measured gap, and were 0.45 eV off for electrons and 0.53 for holes (root mean square), with the largest misses on wide gaps. Their differences between two substrates under one metal beat predicting none, though for electrons only narrowly without the gaps of over 5 eV, but those between two metals on one substrate didn't: they were 0.44 eV off against 0.38, though 70% of those measured at 0.2 eV or more had the right sign. The works were compared with those of 62 pairs, mostly from liquid drops on ceramics or glass and then raised by 28% (the median by which the solid metals' calculated surface energies exceed their liquids' measured surface tensions), and were 0.76 J/m² too high on average, most of all on nitrides, SiC and diamond, and their differences were worse than predicting none (1.04 against 0.54 J/m²). The dipole is unchecked. Where two metals' barriers were calculated to differ by 0.65 eV or more, the measured difference was typically a third of that, so a ranking of metals is the calculation's, and may not hold in real contacts. The 25 electron barriers that were calculated at 0.6 eV or less, with 1.5 eV or more for holes, were 0.5 eV too low on average. About a fifth of the library was added after this comparison: most of its magnets, ordered alloys and semimetals, every crystal of over 24 atoms, and those with Pr, Nd or a noble gas. Eleven electron barriers with those metals, seven of them Cr's, were then 0.77 eV off, or 0.43 without Cr on BN, which was 2.2 eV too low. Three more were stopped unfinished.", "properties": {"electron barrier": {"bar": "missed, with an error in a change of substrate of 0.63 eV, against a bar of 0.40 and 1.31 for predicting no change", "least_change_taken_as_resolved": "0.65 eV"}, "hole barrier": {"bar": "missed, with an error in a change of substrate of 0.80 eV, against a bar of 0.40 and 1.71 for predicting no change", "least_change_taken_as_resolved": "0.8 eV"}}, "failed": {"a barrier's change between two metals on one substrate": "an error of 0.44 eV, against a bar of 0.40 and 0.38 for predicting no change", "work of separation": "an error in a change of 1.04 J/m², against a bar of 0.45 and 0.54 for predicting no change"}}, "known_limit": "Against measurements of liquid metals on crystals with a gap, this method's works of separation did worse than predicting no change. They are those of ideal, clean faces, and can be many times the measured ones, above all on diamond, SiC and nitrides. Our DFT code often warns that a k-mesh, which is shifted off Γ, lacks the crystal's symmetry. For 107 bulk crystals with that warning, the HSE06 gaps were within 0.1 eV of VASP's. Its effect on the slabs is untested.", "warnings": ["r²SCAN often makes a magnetic metal's moments too large, as it may FePd's.", "This is the B form of Ta₂O₅, which is made under pressure, and not the form of usual films.", "Nothing tests how far the two crystals would react in time, or whether this interface could be grown. Other faces, endings or oxygen contents can give very different values."], "substrate": {"formula": "Ta2O5", "space_group": "C2/c", "lattice_lengths_A": [12.798, 4.838, 5.511], "face": "(100)", "cells_in_the_ending": 1, "outer_planes_before_relaxing": "O₂, Ta₂ at 0.8 Å, O₂ at 1.2 Å, O₂ at 2.5 Å", "on_the_relaxed_bare_face": "each element's outermost atom lies at a depth of 0.0 Å for O and 0.8 Å for Ta", "hse06_gap_eV": 4.69, "r2scan_rvv10_gap_without_spin_orbit_coupling_eV": 3.68, "spin_orbit_coupling_included": true, "bare_ionisation_energy_eV": 8.86, "bare_electron_affinity_eV": 4.18}, "film": {"formula": "FePd", "space_group": "P4/mmm", "lattice_lengths_A": [2.7, 2.7, 3.721], "face": "(101)", "cells_in_the_ending": 1, "outer_planes_before_relaxing": "FePd, FePd at 2.2 Å", "on_the_relaxed_bare_face": "each element's outermost atom lies at a depth of 0.0 Å for Pd and 0.1 Å for Fe", "note": "The lattice lengths are the unstrained crystal's, and the bare levels the strained film's.", "bare_work_function_eV": 4.55}, "fit": "4 cells of FePd(101) on 2 of Ta₂O₅(100), with [1-1-1] along [001], in 53.3 Å² and 132 atoms; the film is strained by +4.4% and +2.8% in the plane and −4.0% along its normal", "values": {"electron_barrier_eV": 0.7, "hole_barrier_eV": 3.99, "work_of_separation_J_per_m2": 1.3, "shortest_distance_across_A": 1.94, "interface_dipole_eV": -0.33}, "standard_errors": {}, "definitions": {"electron_barrier_eV": "The substrate's conduction edge less the Fermi level.", "hole_barrier_eV": "The Fermi level less the substrate's valence edge.", "work_of_separation_J_per_m2": "The energy to part the interface into two relaxed slabs, with the film still strained.", "shortest_distance_across_A": "The shortest distance between an atom of the substrate and one of the film.", "interface_dipole_eV": "How far joining raises the film's levels against the substrate's, from where a common vacuum level puts them."}, "search": ["the learned potential PET-MAD, with D3's dispersion, relaxed 32 placings, and has a work of separation of 1.91 J/m² for this one", "Ta₂O₅ ends, before relaxing and in one cell of its face, in O₂, Ta₂ at 0.8 Å, O₂ at 1.2 Å, O₂ at 2.5 Å", "FePd ends, before relaxing and in one cell of its face, in FePd, FePd at 2.2 Å", "FePd's (101) is (111) on the fcc-like axes that are often used for it", "the potential has no spin, and was given Cr in place of Fe", "in the search, magnetic FePd kept its bulk's structure throughout"], "other_endings": [], "bonding": "shortest distance across 1.94 Å (Fe–O, the film's atom first); contacts within 1.17 times their covalent radii and 0.7 Å of both atoms' shortest: Fe–O 7.5 per nm² at 1.94–2.15 Å, Pd–O 3.8 per nm² at 2.24 Å, Pd–Ta 7.5 per nm² at 2.85–3.55 Å", "magnetism": ["bulk FePd is ferromagnetic, with 3.2 µB on Fe and 3.5 µB for each formula unit, which came lowest from 6 collinear starts in VASP's r²SCAN before it was relaxed, by 87 meV for each magnetic atom; longer and non-collinear orders weren't tried, and the real crystal's may differ", "in our DFT code's spheres, which differ from VASP's, its magnetic atoms nearest the interface have 3.0 to 3.2 µB on Fe, against 3.3 µB on Fe at the bare face; inside the slab they have 3.3 µB on Fe", "with spins started as in the bulk, the joined cell has 85.5 µB, and its parts 86.3"], "moments_of_the_structures_atoms_bohr_magnetons": [0.0, 0.0, -0.0, -0.0, 0.0, 0.0, -0.0, 0.0, -0.0, -0.0, -0.0, -0.0, -0.0, -0.0, -0.0, -0.0, -0.0, -0.0, -0.0, 0.0, -0.0, -0.0, -0.0, 0.0, -0.0, -0.0, -0.0, -0.0, -0.0, -0.0, -0.0, -0.0, 0.0, -0.0, -0.0, -0.0, 0.03, -0.0, -0.02, -0.01, 0.02, 0.04, 0.0, 0.0, -0.0, -0.0, 0.0, 0.0, -0.0, 0.0, -0.0, -0.0, -0.0, -0.0, -0.0, -0.0, -0.0, -0.0, -0.0, -0.0, -0.0, -0.0, -0.0, -0.0, -0.0, -0.0, -0.0, -0.0, 0.0, -0.0, -0.0, -0.0, -0.0, -0.0, -0.0, 0.0, -0.01, -0.0, 0.0, 0.03, -0.03, -0.03, 0.01, 0.01, 3.38, 0.32, 3.33, 0.4, 3.31, 0.37, 3.28, 0.38, 3.32, 0.4, 2.99, 0.33, 3.38, 0.32, 3.32, 0.4, 3.32, 0.37, 3.3, 0.38, 3.31, 0.37, 3.25, 0.26, 3.38, 0.32, 3.33, 0.4, 3.31, 0.37, 3.28, 0.39, 3.31, 0.38, 3.1, 0.34, 3.38, 0.32, 3.32, 0.4, 3.32, 0.37, 3.27, 0.39, 3.32, 0.38, 3.19, 0.3], "structure": {"cell_A": [[0.0, 5.511, 0.0], [-9.676, 0.0, 0.0], [0.0, 0.0, 43.2]], "symbols": "O O Ta Ta O O O O O O Ta Ta O O O O Ta Ta O O O O O O Ta Ta O O O O Ta Ta O O O O O O Ta Ta O O O O Ta Ta O O O O O O Ta Ta O O O O Ta Ta O O O O O O Ta Ta O O O O Ta Ta O O O O O O Ta Ta O O Fe Pd Fe Pd Fe Pd Fe Pd Fe Pd Fe Pd Fe Pd Fe Pd Fe Pd Fe Pd Fe Pd Fe Pd Fe Pd Fe Pd Fe Pd Fe Pd Fe Pd Fe Pd Fe Pd Fe Pd Fe Pd Fe Pd Fe Pd Fe Pd", "substrate_atoms": 84, "positions_from_the_learned_potential_A": [[-4.7, 5.14, 6.67], [-0.15, 2.39, 6.67], [-3.76, 3.65, 7.48], [-1.08, 0.89, 7.48], [-2.57, 2.12, 7.49], [-2.28, 4.88, 7.48], [-0.5, 0.99, 9.27], [-4.35, 3.74, 9.28], [-2.14, 2.86, 10.61], [-2.7, 0.11, 10.61], [-1.19, 1.34, 11.01], [-3.64, 4.09, 11.01], [-0.35, 5.05, 11.82], [-4.49, 2.29, 11.82], [-2.07, 1.22, 12.93], [-2.77, 3.98, 12.93], [-1.23, 4.94, 13.74], [-3.61, 2.19, 13.74], [-0.27, 3.41, 14.13], [-4.56, 0.66, 14.13], [-2.88, 2.55, 15.47], [-1.96, 5.3, 15.47], [-4.56, 4.44, 16.82], [-0.27, 1.68, 16.82], [-3.61, 2.91, 17.2], [-1.23, 0.15, 17.2], [-2.77, 1.12, 18.02], [-2.07, 3.88, 18.02], [-4.48, 2.79, 19.15], [-0.35, 0.06, 19.16], [-3.63, 0.98, 19.9], [-1.2, 3.74, 19.93], [-2.73, 4.94, 20.28], [-2.12, 2.21, 20.35], [-0.64, 4.23, 21.74], [-4.2, 1.16, 21.74], [-2.21, 0.43, 24.07], [-2.73, 3.21, 23.1], [-1.18, 4.27, 23.55], [-3.68, 1.64, 23.48], [-0.34, 2.62, 24.17], [-4.63, 5.32, 24.22], [-9.54, 5.14, 6.67], [-4.99, 2.39, 6.67], [-8.6, 3.65, 7.48], [-5.92, 0.89, 7.48], [-7.41, 2.12, 7.49], [-7.12, 4.88, 7.48], [-5.33, 0.99, 9.27], [-9.18, 3.74, 9.28], [-6.98, 2.86, 10.61], [-7.54, 0.11, 10.61], [-6.03, 1.34, 11.01], [-8.48, 4.09, 11.01], [-5.19, 5.05, 11.82], [-9.33, 2.29, 11.82], [-6.91, 1.22, 12.93], [-7.6, 3.98, 12.93], [-6.07, 4.94, 13.74], [-8.44, 2.19, 13.74], [-5.11, 3.41, 14.13], [-9.4, 0.66, 14.13], [-7.72, 2.55, 15.47], [-6.8, 5.3, 15.47], [-9.4, 4.44, 16.82], [-5.11, 1.68, 16.82], [-8.44, 2.91, 17.2], [-6.07, 0.15, 17.2], [-7.6, 1.12, 18.02], [-6.91, 3.88, 18.02], [-9.32, 2.82, 19.14], [-5.2, 0.05, 19.15], [-8.47, 1.0, 19.92], [-6.04, 3.74, 19.9], [-7.58, 4.96, 20.36], [-6.93, 2.19, 20.3], [-5.41, 4.04, 21.68], [-9.1, 1.58, 21.67], [-6.89, 0.56, 23.0], [-7.59, 3.34, 24.02], [-6.07, 4.39, 23.42], [-8.44, 1.57, 23.45], [-5.21, 2.61, 23.91], [-9.34, 5.47, 23.89], [-9.05, 1.02, 36.53], [-9.05, 3.77, 36.53], [-8.21, 5.1, 34.43], [-0.95, 0.97, 34.43], [-7.38, 3.68, 32.33], [-0.12, 5.06, 32.33], [-8.96, 0.87, 30.24], [-8.96, 3.63, 30.24], [-8.13, 4.96, 28.14], [-0.87, 0.83, 28.14], [-0.04, 2.16, 26.04], [-0.04, 4.91, 26.04], [-1.79, 5.15, 36.53], [-1.79, 2.4, 36.53], [-0.95, 3.73, 34.43], [-3.37, 5.1, 34.43], [-0.12, 2.3, 32.33], [-2.54, 3.68, 32.33], [-1.7, 5.01, 30.24], [-1.7, 2.25, 30.24], [-0.87, 3.58, 28.14], [-3.29, 4.96, 28.14], [-2.46, 0.78, 26.04], [-2.46, 3.54, 26.04], [-4.21, 3.77, 36.53], [-4.21, 1.02, 36.53], [-3.37, 2.35, 34.43], [-5.79, 3.73, 34.43], [-2.54, 0.92, 32.33], [-4.96, 2.3, 32.33], [-4.12, 3.63, 30.24], [-4.12, 0.87, 30.24], [-3.29, 2.2, 28.14], [-5.71, 3.58, 28.14], [-4.87, 4.91, 26.04], [-4.87, 2.16, 26.04], [-6.63, 2.4, 36.53], [-6.63, 5.15, 36.53], [-5.79, 0.97, 34.43], [-8.21, 2.35, 34.43], [-4.96, 5.06, 32.33], [-7.38, 0.92, 32.33], [-6.54, 2.25, 30.24], [-6.54, 5.01, 30.24], [-5.71, 0.83, 28.14], [-8.13, 2.2, 28.14], [-7.29, 3.54, 26.04], [-7.29, 0.78, 26.04]], "relaxed_positions_A": [[-4.7, 5.14, 6.67], [-0.15, 2.39, 6.67], [-3.76, 3.65, 7.48], [-1.08, 0.89, 7.48], [-2.57, 2.12, 7.49], [-2.28, 4.88, 7.48], [-0.5, 0.99, 9.27], [-4.35, 3.74, 9.28], [-2.14, 2.86, 10.61], [-2.7, 0.11, 10.61], [-1.19, 1.34, 11.01], [-3.64, 4.09, 11.01], [-0.35, 5.05, 11.82], [-4.49, 2.29, 11.82], [-2.07, 1.22, 12.93], [-2.77, 3.98, 12.93], [-1.23, 4.94, 13.74], [-3.61, 2.19, 13.74], [-0.27, 3.41, 14.13], [-4.56, 0.66, 14.13], [-2.88, 2.55, 15.47], [-1.96, 5.3, 15.47], [-4.56, 4.44, 16.82], [-0.27, 1.68, 16.82], [-3.61, 2.91, 17.2], [-1.23, 0.15, 17.2], [-2.77, 1.12, 18.02], [-2.07, 3.88, 18.02], [-4.48, 2.8, 19.13], [-0.35, 0.06, 19.14], [-3.63, 1.01, 19.92], [-1.18, 3.78, 20.0], [-2.72, 4.97, 20.29], [-2.13, 2.23, 20.34], [-0.61, 4.22, 21.74], [-4.28, 1.23, 21.7], [-2.16, 0.49, 23.94], [-2.69, 3.21, 23.03], [-1.19, 4.3, 23.62], [-3.67, 1.67, 23.44], [-0.3, 2.64, 24.12], [-4.59, 5.38, 24.2], [-9.54, 5.14, 6.67], [-4.99, 2.39, 6.67], [-8.6, 3.65, 7.48], [-5.92, 0.89, 7.48], [-7.41, 2.12, 7.49], [-7.12, 4.88, 7.48], [-5.33, 0.99, 9.27], [-9.18, 3.74, 9.28], [-6.98, 2.86, 10.61], [-7.54, 0.11, 10.61], [-6.03, 1.34, 11.01], [-8.48, 4.09, 11.01], [-5.19, 5.05, 11.82], [-9.33, 2.29, 11.82], [-6.91, 1.22, 12.93], [-7.6, 3.98, 12.93], [-6.07, 4.94, 13.74], [-8.44, 2.19, 13.74], [-5.11, 3.41, 14.13], [-9.4, 0.66, 14.13], [-7.72, 2.55, 15.47], [-6.8, 5.3, 15.47], [-9.4, 4.44, 16.82], [-5.11, 1.68, 16.82], [-8.44, 2.91, 17.2], [-6.07, 0.15, 17.2], [-7.6, 1.12, 18.02], [-6.91, 3.88, 18.02], [-9.32, 2.82, 19.14], [-5.2, 0.05, 19.13], [-8.49, 1.02, 19.95], [-6.04, 3.76, 19.9], [-7.55, 4.98, 20.35], [-6.95, 2.22, 20.31], [-5.33, 4.04, 21.65], [-9.11, 1.53, 21.68], [-6.87, 0.56, 23.02], [-7.5, 3.3, 23.82], [-5.99, 4.42, 23.37], [-8.43, 1.56, 23.47], [-5.1, 2.69, 24.05], [-9.3, 5.42, 23.92], [-9.03, 1.18, 36.65], [-9.03, 3.94, 36.65], [-8.2, 5.27, 34.55], [-0.94, 1.13, 34.55], [-7.36, 3.84, 32.45], [-0.11, 5.22, 32.45], [-8.95, 1.04, 30.31], [-8.94, 3.78, 30.35], [-8.13, 5.16, 28.26], [-0.87, 1.06, 28.18], [0.05, 2.41, 26.06], [0.09, 5.1, 26.12], [-1.77, 5.32, 36.65], [-1.77, 2.56, 36.65], [-0.94, 3.89, 34.55], [-3.36, 5.27, 34.55], [-0.11, 2.46, 32.45], [-2.52, 3.84, 32.45], [-1.69, 5.19, 30.3], [-1.69, 2.44, 30.33], [-0.82, 3.83, 28.21], [-3.3, 5.21, 28.15], [-2.27, 0.85, 26.02], [-2.33, 3.62, 26.14], [-4.19, 3.94, 36.65], [-4.19, 1.18, 36.65], [-3.36, 2.51, 34.55], [-5.78, 3.89, 34.55], [-2.52, 1.09, 32.45], [-4.94, 2.46, 32.45], [-4.11, 3.8, 30.29], [-4.11, 1.04, 30.35], [-3.3, 2.42, 28.27], [-5.74, 3.81, 28.15], [-4.88, 4.99, 26.08], [-4.68, 2.2, 26.19], [-6.61, 2.56, 36.65], [-6.61, 5.32, 36.65], [-5.78, 1.13, 34.55], [-8.2, 2.51, 34.55], [-4.94, 5.22, 32.45], [-7.36, 1.09, 32.45], [-6.53, 2.43, 30.31], [-6.52, 5.17, 30.34], [-5.72, 1.07, 28.28], [-8.12, 2.4, 28.17], [-7.27, 3.5, 25.95], [-7.17, 0.79, 26.14]], "largest_force_eV_per_A": 0.076}, "run_times": ["structure search with the learned potential PET-MAD and D3 (132 atoms): 177 s on 16 vCPUs (Intel Xeon).", "r²SCAN+rVV10 potentials and edges of a bulk crystal in our DFT code (14 atoms): 9 s on 16 vCPUs (Intel Xeon).", "HSE06 band edges of a bulk crystal in our DFT code (14 atoms): 10 s on 16 vCPUs (AMD EPYC).", "r²SCAN+rVV10 relaxation of a slab in our DFT code, 4 runs (48 to 132 atoms): 77 to 3,899 s each on 16 vCPUs (Intel Xeon).", "r²SCAN+rVV10 single point of a slab in our DFT code (132 atoms): 615 s on 60 vCPUs (AMD EPYC).", "r²SCAN+rVV10 single point of a slab in our DFT code, 2 runs (48 to 84 atoms): 94 to 99 s each on 16 vCPUs (Intel Xeon)."]}